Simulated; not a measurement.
{"formula": "CdGa2I6", "space_group": "R3", "property": "band gap", "method": {"name": "HSE06, without phonons or spin–orbit coupling, but for the values that name the coupling", "program": "dft", "known_error": "In our tests on 31 oxides and halides of Zn, Cd, Ga, In, Ge, Sn or Sb, HSE06's gap was nearly always narrower than the measured one, by 0.55 eV on average."}, "notes": ["HSE06's band edges were sought on its k-mesh, at points where the ground state's bands lie at or near their edges, and where its own levels pointed to a narrower gap. So a place that symmetry doesn't fix is usually taken from those bands, and is only rough.", "The change that spin–orbit coupling makes to the gap is from HSE06 made self-consistent with it.", "Coordinates of k are in the reciprocal axes of the conventional cell."], "structure": {"cell": {"a": 7.231, "c": 22.468}, "sites": [["Cd", "3a", 0, 0, 0], ["Ga", "3a", 0, 0, 0.2802], ["Ga", "3a", 0, 0, 0.3852], ["I", "9b", -0.0042, 0.6781, 0.9115], ["I", "9b", -0.0021, 0.3189, 0.0884]], "relaxed_in": "r²SCAN+rVV10", "starting_structure": "a guess, made by putting other elements into another crystal's structure, and relaxing or resizing it with learned potentials"}, "values": {"band_gap_eV": 2.52, "gap_type": "indirect", "valence_top_at": "zone-boundary point k = (0, 0.5, 1)", "conduction_bottom_at": "Γ", "least_direct_gap_eV": 3.09, "least_direct_gap_at": "near k = (0.58, −0.31, 1.27)", "band_gap_with_spin_orbit_eV": 2.43, "least_direct_gap_with_spin_orbit_eV": 2.88}, "ground_state": {"method": "r²SCAN+rVV10", "program": "dft", "energy_above_hull_meV_per_atom": 0, "band_gap_eV": 2.06, "band_gap_with_spin_orbit_eV": 1.99, "magnetic_order": "none"}, "run_times": {"this_property": ["HSE06 single point with band energies, 2 runs (9 atoms): 25 s (25 k-points, bands at 6 k-points) and 26 s (16 k-points, bands at 1 k-point) on 16 vCPUs.", "HSE06+SOC single point with band energies (9 atoms, 16 k-points, bands at 1 k-point): 2.2 min on 32 vCPUs (Intel Xeon).", "Together these used 83 vCPU-minutes."]}}